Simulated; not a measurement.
{"material": "R-3m Bi₄Se₃(0001) on P2₁/c LaTaO₄(001)", "family": "metals on semiconductors and insulators", "design": {"substrate": "LaTaO4", "film": "Bi4Se3", "fit": 1}, "method": "One abrupt interface between two stoichiometric slabs in vacuum, at 0 K, with the film strained to the substrate. Indices are on the axes of each space group's standard setting. Each crystal was relaxed beforehand in r²SCAN+rVV10 in VASP. The learned potential PET-MAD ranked its faces and endings, and with D3 chose the arrangement, and but for magnetic metals and some other magnets set the film's thinning and inner displacements and each slab's far face, which DFT holds as they are. r²SCAN+rVV10 in our DFT code (PAW, 480 eV, dipole correction) relaxed up to 6 Å on each side of the interface, and the same atoms of each slab alone, for up to three pairs of endings. The values are those of the pair with the highest work of separation less the cost of its two cuts, which is the potential's less what the bare slabs gain in DFT. Band edges are those of the unstrained bulk crystals in HSE06, plus any spin–orbit shift from r²SCAN in VASP, lined up by the atoms' potentials in each slab's middle, and followed to the interface along any field there.", "check_against_measurements": {"summary": "The barriers were compared with published measurements on 249 pairs, whatever face was measured and with a pair's two barriers related by its measured gap, and were 0.45 eV off for electrons and 0.53 for holes (root mean square), with the largest misses on wide gaps. Their differences between two substrates under one metal beat predicting none, though for electrons only narrowly without the gaps of over 5 eV, but those between two metals on one substrate didn't: they were 0.44 eV off against 0.38, though 70% of those measured at 0.2 eV or more had the right sign. The works were compared with those of 62 pairs, mostly from liquid drops on ceramics or glass and then raised by 28% (the median by which the solid metals' calculated surface energies exceed their liquids' measured surface tensions), and were 0.76 J/m² too high on average, most of all on nitrides, SiC and diamond, and their differences were worse than predicting none (1.04 against 0.54 J/m²). The dipole is unchecked. Where two metals' barriers were calculated to differ by 0.65 eV or more, the measured difference was typically a third of that, so a ranking of metals is the calculation's, and may not hold in real contacts. The 25 electron barriers that were calculated at 0.6 eV or less, with 1.5 eV or more for holes, were 0.5 eV too low on average. About a fifth of the library was added after this comparison: most of its magnets, ordered alloys and semimetals, every crystal of over 24 atoms, and those with Pr, Nd or a noble gas. Eleven electron barriers with those metals, seven of them Cr's, were then 0.77 eV off, or 0.43 without Cr on BN, which was 2.2 eV too low. Three more were stopped unfinished.", "properties": {"electron barrier": {"bar": "missed, with an error in a change of substrate of 0.63 eV, against a bar of 0.40 and 1.31 for predicting no change", "least_change_taken_as_resolved": "0.65 eV"}, "hole barrier": {"bar": "missed, with an error in a change of substrate of 0.80 eV, against a bar of 0.40 and 1.71 for predicting no change", "least_change_taken_as_resolved": "0.8 eV"}}, "failed": {"a barrier's change between two metals on one substrate": "an error of 0.44 eV, against a bar of 0.40 and 0.38 for predicting no change", "work of separation": "an error in a change of 1.04 J/m², against a bar of 0.45 and 0.54 for predicting no change"}}, "known_limit": "Against measurements of liquid metals on crystals with a gap, this method's works of separation did worse than predicting no change. They are those of ideal, clean faces, and can be many times the measured ones, above all on diamond, SiC and nitrides.", "warnings": ["Nothing tests how far the two crystals would react in time, or whether this interface could be grown. Other faces, endings or oxygen contents can give very different values."], "caution": "Some of these results are doubtful; see the notes after them.", "substrate": {"formula": "LaTaO4", "space_group": "P2_1/c", "lattice_lengths_A": [7.617, 5.561, 7.799], "face": "(001)", "cells_in_the_ending": 1, "outer_planes_before_relaxing": "O, La at 0.3 Å, O₂ at 0.8 Å, TaO at 1.2 Å", "on_the_relaxed_bare_face": "each element's outermost atom lies at a depth of 0.0 Å for O, 0.4 Å for La and 1.3 Å for Ta", "hse06_gap_eV": 5.0, "r2scan_rvv10_gap_without_spin_orbit_coupling_eV": 3.98, "spin_orbit_coupling_included": true, "bare_ionisation_energy_eV": 6.78, "bare_electron_affinity_eV": 1.78}, "film": {"formula": "Bi4Se3", "space_group": "R-3m", "lattice_lengths_A": [4.275, 4.275, 40.73], "face": "(0001)", "cells_in_the_ending": 1, "outer_planes_before_relaxing": "Bi, Bi at 1.7 Å", "on_the_relaxed_bare_face": "each element's outermost atom lies at a depth of 0.0 Å for Bi and 4.3 Å for Se", "note": "The lattice lengths are the unstrained crystal's, and the bare levels the strained film's.", "bare_work_function_eV": 4.48}, "fit": "8 cells of Bi₄Se₃(0001) on 3 of LaTaO₄(001), with [10-10] along [100], in 127.1 Å² and 236 atoms; the film is strained by +2.9% and −2.4% in the plane and +0.0% along its normal", "values": {"electron_barrier_eV": 2.29, "hole_barrier_eV": 2.71, "work_of_separation_J_per_m2": 0.38, "shortest_distance_across_A": 2.97, "interface_dipole_eV": 0.41}, "standard_errors": {"electron_barrier_eV": 0.12, "hole_barrier_eV": 0.12, "interface_dipole_eV": 0.12}, "definitions": {"electron_barrier_eV": "The substrate's conduction edge less the Fermi level.", "hole_barrier_eV": "The Fermi level less the substrate's valence edge.", "work_of_separation_J_per_m2": "The energy to part the interface into two relaxed slabs, with the film still strained.", "shortest_distance_across_A": "The shortest distance between an atom of the substrate and one of the film.", "interface_dipole_eV": "How far joining raises the film's levels against the substrate's, from where a common vacuum level puts them.", "standard_errors": "Rough allowances for tied endings, a field in a slab, charge in r²SCAN's bands or a semimetal's gap on the k-mesh. They aren't statistical, and leave out the method's own error."}, "search": ["the learned potential PET-MAD, with D3's dispersion, relaxed 32 placings of 2 pairs of endings, and has a work of separation of 0.40 J/m² for this one", "LaTaO₄ ends, before relaxing and in one cell of its face, in O, La at 0.3 Å, O₂ at 0.8 Å, TaO at 1.2 Å", "Bi₄Se₃ ends, before relaxing and in one cell of its face, in Bi, Bi at 1.7 Å"], "other_endings": ["in the same DFT with Bi₄Se₃ ending in Se, Bi at 1.5 Å, which ranks 0.05 J/m² behind: electron barrier 3.06 eV, hole barrier 1.94 eV, dipole +0.24 eV and work of separation 0.34 J/m², with a bare work function of 5.08 eV for Bi₄Se₃ and Se–O nearest across (its joined cell's furthest atom, of Se, moved 0.25 Å)"], "bonding": "shortest distance across 2.97 Å (Bi–O, the film's atom first); contacts within 1.17 times their covalent radii and 0.7 Å of both atoms' shortest: Bi–La 5.5 per nm² at 3.46–4.14 Å", "structure": {"cell_A": [[0.0, 7.617, 0.0], [-16.683, 0.0, 0.0], [0.0, 0.0, 46.08]], "symbols": "O La O O Ta O O Ta O O La O O La O O Ta O O Ta O O La O O La O O Ta O O Ta O O La O O La O O Ta O O Ta O O La O O La O O Ta O O Ta O O La O O La O O Ta O O Ta O O La O O La O O Ta O O Ta O O La O O La O O Ta O O Ta O O La O O La O O Ta O O Ta O O La O O La O O Ta O O Ta O O La O O La O O Ta O O Ta O O La O O La O O Ta O O Ta O O La O O La O O Ta O O Ta O O La O O La O O Ta O O Ta O O La O O La O O Ta O O Ta O O La O Se Bi Se Bi Se Bi Bi Se Bi Se Bi Se Bi Bi Se Bi Se Bi Se Bi Bi Se Bi Se Bi Se Bi Bi Se Bi Se Bi Se Bi Bi Se Bi Se Bi Se Bi Bi Se Bi Se Bi Se Bi Bi Se Bi Se Bi Se Bi Bi", "substrate_atoms": 180, "positions_from_the_learned_potential_A": [[-6.45, 6.21, 7.14], [-9.9, 5.05, 7.51], [-8.47, 2.76, 7.7], [-10.96, 3.07, 8.0], [-9.73, 1.6, 8.43], [-8.87, 7.52, 8.07], [-5.99, 0.77, 8.94], [-7.0, 6.75, 8.81], [-8.31, 5.23, 9.2], [-5.61, 5.52, 9.46], [-7.03, 3.27, 9.69], [-9.13, 1.87, 10.17], [-7.38, 7.11, 10.95], [-9.58, 5.93, 11.25], [-11.07, 3.44, 11.54], [-8.45, 3.9, 11.81], [-9.64, 2.32, 12.12], [-10.61, 0.64, 12.14], [-7.87, 1.58, 12.74], [-6.86, 7.52, 12.81], [-5.65, 5.93, 13.06], [-8.29, 6.33, 13.3], [-6.83, 3.96, 13.61], [-10.2, 2.68, 13.95], [-6.48, 0.3, 14.74], [-9.85, 6.64, 15.08], [-8.4, 4.27, 15.39], [-11.03, 4.67, 15.63], [-9.82, 3.08, 15.87], [-8.81, 1.4, 15.94], [-6.03, 2.35, 16.57], [-7.04, 0.68, 16.64], [-8.25, 6.71, 16.88], [-5.62, 7.1, 17.12], [-7.07, 4.73, 17.43], [-9.26, 3.46, 17.77], [-7.42, 1.07, 18.56], [-9.61, 7.41, 18.9], [-11.07, 5.04, 19.21], [-8.43, 5.44, 19.45], [-9.64, 3.85, 19.69], [-10.65, 2.18, 19.76], [-7.83, 3.12, 20.37], [-6.86, 1.43, 20.39], [-5.67, 7.48, 20.69], [-8.3, 0.31, 20.96], [-6.8, 5.45, 21.27], [-10.17, 4.25, 21.55], [-6.39, 1.86, 22.36], [-9.79, 0.5, 22.82], [-8.4, 5.86, 23.03], [-11.07, 6.18, 23.28], [-9.78, 4.63, 23.67], [-8.77, 2.99, 23.57], [-6.08, 3.9, 24.34], [-6.95, 2.17, 24.11], [-8.17, 0.68, 24.52], [-5.64, 1.05, 24.81], [-7.1, 6.31, 25.03], [-9.24, 5.15, 25.36], [-0.89, 6.21, 7.14], [-4.34, 5.05, 7.51], [-2.9, 2.76, 7.7], [-5.4, 3.07, 8.0], [-4.17, 1.6, 8.43], [-3.31, 7.52, 8.07], [-0.43, 0.77, 8.94], [-1.44, 6.75, 8.81], [-2.75, 5.23, 9.2], [-0.05, 5.52, 9.46], [-1.47, 3.27, 9.69], [-3.57, 1.87, 10.17], [-1.82, 7.11, 10.95], [-4.02, 5.93, 11.25], [-5.51, 3.44, 11.54], [-2.88, 3.9, 11.81], [-4.08, 2.32, 12.12], [-5.05, 0.64, 12.14], [-2.31, 1.58, 12.74], [-1.3, 7.52, 12.81], [-0.09, 5.93, 13.06], [-2.73, 6.33, 13.3], [-1.27, 3.96, 13.61], [-4.64, 2.68, 13.95], [-0.92, 0.3, 14.74], [-4.29, 6.64, 15.08], [-2.84, 4.27, 15.39], [-5.47, 4.67, 15.63], [-4.26, 3.08, 15.87], [-3.25, 1.4, 15.94], [-0.47, 2.35, 16.57], [-1.48, 0.68, 16.64], [-2.69, 6.71, 16.88], [-0.06, 7.1, 17.12], [-1.51, 4.73, 17.43], [-3.7, 3.46, 17.77], [-1.86, 1.07, 18.56], [-4.05, 7.41, 18.9], [-5.51, 5.04, 19.21], [-2.87, 5.44, 19.45], [-4.08, 3.85, 19.69], [-5.09, 2.18, 19.76], [-2.27, 3.12, 20.37], [-1.3, 1.43, 20.4], [-0.11, 7.48, 20.7], [-2.74, 0.33, 20.96], [-1.23, 5.43, 21.27], [-4.61, 4.25, 21.55], [-0.81, 1.88, 22.35], [-4.25, 0.52, 22.83], [-2.85, 5.88, 23.0], [-5.53, 6.2, 23.28], [-4.23, 4.65, 23.66], [-3.18, 3.03, 23.59], [-0.5, 3.87, 24.44], [-1.38, 2.16, 24.1], [-2.62, 0.7, 24.52], [-0.1, 1.01, 24.81], [-1.55, 6.34, 25.0], [-3.71, 5.23, 25.34], [-12.01, 6.21, 7.14], [-15.46, 5.05, 7.51], [-14.03, 2.76, 7.7], [-16.53, 3.07, 8.0], [-15.29, 1.6, 8.43], [-14.43, 7.52, 8.07], [-11.55, 0.77, 8.94], [-12.56, 6.75, 8.81], [-13.87, 5.23, 9.2], [-11.17, 5.52, 9.46], [-12.6, 3.27, 9.69], [-14.69, 1.87, 10.17], [-12.94, 7.11, 10.95], [-15.14, 5.93, 11.25], [-16.63, 3.44, 11.54], [-14.01, 3.9, 11.81], [-15.2, 2.32, 12.12], [-16.18, 0.64, 12.14], [-13.43, 1.58, 12.74], [-12.42, 7.52, 12.81], [-11.21, 5.93, 13.06], [-13.85, 6.33, 13.3], [-12.39, 3.96, 13.61], [-15.76, 2.68, 13.95], [-12.04, 0.3, 14.74], [-15.41, 6.64, 15.08], [-13.96, 4.27, 15.39], [-16.59, 4.67, 15.63], [-15.38, 3.08, 15.87], [-14.37, 1.4, 15.94], [-11.59, 2.35, 16.57], [-12.6, 0.68, 16.64], [-13.81, 6.71, 16.88], [-11.18, 7.1, 17.12], [-12.63, 4.73, 17.43], [-14.82, 3.46, 17.77], [-12.98, 1.07, 18.56], [-15.17, 7.41, 18.9], [-16.63, 5.04, 19.21], [-13.99, 5.44, 19.45], [-15.2, 3.85, 19.69], [-16.21, 2.18, 19.76], [-13.39, 3.12, 20.37], [-12.42, 1.43, 20.39], [-11.23, 7.47, 20.69], [-13.86, 0.31, 20.96], [-12.36, 5.44, 21.27], [-15.73, 4.25, 21.55], [-11.92, 1.86, 22.35], [-15.37, 0.49, 22.83], [-13.96, 5.85, 23.03], [-16.63, 6.15, 23.3], [-15.33, 4.63, 23.69], [-14.32, 2.98, 23.57], [-11.64, 3.88, 24.36], [-12.5, 2.15, 24.08], [-13.72, 0.67, 24.49], [-11.21, 1.03, 24.83], [-12.63, 6.32, 25.02], [-14.75, 5.14, 25.37], [-13.56, 7.08, 38.94], [-15.64, 0.75, 37.49], [-1.05, 2.08, 35.59], [-1.05, 7.22, 33.78], [-15.64, 0.9, 32.29], [-1.06, 2.35, 29.8], [-13.65, 7.48, 28.13], [-1.05, 7.08, 38.94], [-3.13, 0.75, 37.49], [-5.22, 2.08, 35.59], [-5.22, 7.22, 33.78], [-3.14, 0.9, 32.29], [-5.22, 2.28, 29.46], [-1.02, 7.44, 28.22], [-15.65, 3.27, 38.94], [-1.05, 4.56, 37.49], [-3.13, 5.89, 35.59], [-3.14, 3.41, 33.78], [-1.06, 4.72, 32.3], [-3.21, 5.98, 29.67], [-15.7, 3.6, 27.94], [-5.22, 7.08, 38.94], [-7.3, 0.75, 37.49], [-9.39, 2.08, 35.59], [-9.39, 7.22, 33.78], [-7.31, 0.89, 32.27], [-9.39, 2.29, 29.44], [-5.04, 7.41, 27.78], [-3.13, 3.27, 38.94], [-5.22, 4.56, 37.49], [-7.31, 5.89, 35.59], [-7.31, 3.41, 33.78], [-5.24, 4.7, 32.29], [-7.33, 6.08, 29.27], [-3.02, 3.57, 27.85], [-9.39, 7.08, 38.94], [-11.47, 0.75, 37.49], [-13.56, 2.08, 35.59], [-13.56, 7.22, 33.78], [-11.48, 0.9, 32.28], [-13.57, 2.39, 29.72], [-9.51, 7.47, 27.67], [-7.31, 3.27, 38.94], [-9.39, 4.56, 37.49], [-11.48, 5.89, 35.59], [-11.48, 3.41, 33.78], [-9.38, 4.71, 32.29], [-11.4, 6.09, 29.56], [-7.31, 3.48, 27.66], [-11.48, 3.27, 38.94], [-13.56, 4.56, 37.49], [-15.65, 5.89, 35.59], [-15.65, 3.41, 33.78], [-13.55, 4.72, 32.3], [-15.62, 5.99, 29.79], [-11.56, 3.6, 27.83]], "relaxed_positions_A": [[-6.45, 6.21, 7.14], [-9.9, 5.05, 7.51], [-8.47, 2.76, 7.7], [-10.96, 3.07, 8.0], [-9.73, 1.6, 8.43], [-8.87, 7.52, 8.07], [-5.99, 0.77, 8.94], [-7.0, 6.75, 8.81], [-8.31, 5.23, 9.2], [-5.61, 5.52, 9.46], [-7.03, 3.27, 9.69], [-9.13, 1.87, 10.17], [-7.38, 7.11, 10.95], [-9.58, 5.93, 11.25], [-11.07, 3.44, 11.54], [-8.45, 3.9, 11.81], [-9.64, 2.32, 12.12], [-10.61, 0.64, 12.14], [-7.87, 1.58, 12.74], [-6.86, 7.52, 12.81], [-5.65, 5.93, 13.06], [-8.29, 6.33, 13.3], [-6.83, 3.96, 13.61], [-10.2, 2.68, 13.95], [-6.48, 0.3, 14.74], [-9.85, 6.64, 15.08], [-8.4, 4.27, 15.39], [-11.03, 4.67, 15.63], [-9.82, 3.08, 15.87], [-8.81, 1.4, 15.94], [-6.03, 2.35, 16.57], [-7.04, 0.68, 16.64], [-8.25, 6.71, 16.88], [-5.62, 7.1, 17.12], [-7.07, 4.73, 17.43], [-9.26, 3.46, 17.77], [-7.42, 1.07, 18.56], [-9.61, 7.41, 18.9], [-11.07, 5.04, 19.21], [-8.43, 5.44, 19.45], [-9.64, 3.85, 19.69], [-10.65, 2.18, 19.76], [-7.83, 3.12, 20.37], [-6.86, 1.43, 20.4], [-5.67, 7.48, 20.7], [-8.3, 0.31, 20.97], [-6.81, 5.45, 21.26], [-10.18, 4.24, 21.56], [-6.39, 1.86, 22.36], [-9.81, 0.49, 22.82], [-8.41, 5.85, 23.03], [-11.08, 6.16, 23.29], [-9.79, 4.61, 23.66], [-8.78, 2.97, 23.57], [-6.08, 3.88, 24.35], [-6.96, 2.16, 24.11], [-8.19, 0.68, 24.54], [-5.67, 1.03, 24.83], [-7.12, 6.31, 25.01], [-9.25, 5.12, 25.37], [-0.89, 6.21, 7.14], [-4.34, 5.05, 7.51], [-2.9, 2.76, 7.7], [-5.4, 3.07, 8.0], [-4.17, 1.6, 8.43], [-3.31, 7.52, 8.07], [-0.43, 0.77, 8.94], [-1.44, 6.75, 8.81], [-2.75, 5.23, 9.2], [-0.05, 5.52, 9.46], [-1.47, 3.27, 9.69], [-3.57, 1.87, 10.17], [-1.82, 7.11, 10.95], [-4.02, 5.93, 11.25], [-5.51, 3.44, 11.54], [-2.88, 3.9, 11.81], [-4.08, 2.32, 12.12], [-5.05, 0.64, 12.14], [-2.31, 1.58, 12.74], [-1.3, 7.52, 12.81], [-0.09, 5.93, 13.06], [-2.73, 6.33, 13.3], [-1.27, 3.96, 13.61], [-4.64, 2.68, 13.95], [-0.92, 0.3, 14.74], [-4.29, 6.64, 15.08], [-2.84, 4.27, 15.39], [-5.47, 4.67, 15.63], [-4.26, 3.08, 15.87], [-3.25, 1.4, 15.94], [-0.47, 2.35, 16.57], [-1.48, 0.68, 16.64], [-2.69, 6.71, 16.88], [-0.06, 7.1, 17.12], [-1.51, 4.73, 17.43], [-3.7, 3.46, 17.77], [-1.86, 1.07, 18.56], [-4.05, 7.41, 18.9], [-5.51, 5.04, 19.21], [-2.87, 5.44, 19.45], [-4.08, 3.85, 19.69], [-5.09, 2.18, 19.76], [-2.27, 3.12, 20.37], [-1.3, 1.43, 20.4], [-0.11, 7.47, 20.71], [-2.74, 0.33, 20.97], [-1.24, 5.44, 21.26], [-4.62, 4.24, 21.57], [-0.81, 1.89, 22.36], [-4.27, 0.51, 22.83], [-2.86, 5.88, 23.02], [-5.53, 6.18, 23.29], [-4.23, 4.63, 23.65], [-3.19, 3.01, 23.57], [-0.51, 3.85, 24.46], [-1.39, 2.16, 24.1], [-2.64, 0.7, 24.55], [-0.12, 0.99, 24.81], [-1.57, 6.34, 24.99], [-3.7, 5.17, 25.36], [-12.01, 6.21, 7.14], [-15.46, 5.05, 7.51], [-14.03, 2.76, 7.7], [-16.53, 3.07, 8.0], [-15.29, 1.6, 8.43], [-14.43, 7.52, 8.07], [-11.55, 0.77, 8.94], [-12.56, 6.75, 8.81], [-13.87, 5.23, 9.2], [-11.17, 5.52, 9.46], [-12.6, 3.27, 9.69], [-14.69, 1.87, 10.17], [-12.94, 7.11, 10.95], [-15.14, 5.93, 11.25], [-16.63, 3.44, 11.54], [-14.01, 3.9, 11.81], [-15.2, 2.32, 12.12], [-16.18, 0.64, 12.14], [-13.43, 1.58, 12.74], [-12.42, 7.52, 12.81], [-11.21, 5.93, 13.06], [-13.85, 6.33, 13.3], [-12.39, 3.96, 13.61], [-15.76, 2.68, 13.95], [-12.04, 0.3, 14.74], [-15.41, 6.64, 15.08], [-13.96, 4.27, 15.39], [-16.59, 4.67, 15.63], [-15.38, 3.08, 15.87], [-14.37, 1.4, 15.94], [-11.59, 2.35, 16.57], [-12.6, 0.68, 16.64], [-13.81, 6.71, 16.88], [-11.18, 7.1, 17.12], [-12.63, 4.73, 17.43], [-14.82, 3.46, 17.77], [-12.98, 1.07, 18.56], [-15.17, 7.41, 18.9], [-16.63, 5.04, 19.21], [-13.99, 5.44, 19.45], [-15.2, 3.85, 19.69], [-16.21, 2.18, 19.76], [-13.39, 3.12, 20.37], [-12.42, 1.43, 20.39], [-11.23, 7.47, 20.7], [-13.86, 0.31, 20.97], [-12.37, 5.45, 21.26], [-15.74, 4.24, 21.57], [-11.92, 1.86, 22.35], [-15.39, 0.48, 22.83], [-13.98, 5.84, 23.03], [-16.65, 6.13, 23.31], [-15.34, 4.61, 23.68], [-14.34, 2.96, 23.55], [-11.65, 3.87, 24.37], [-12.52, 2.14, 24.08], [-13.74, 0.67, 24.51], [-11.23, 1.02, 24.84], [-12.66, 6.31, 25.0], [-14.74, 5.08, 25.37], [-13.55, 7.11, 38.81], [-15.64, 0.79, 37.35], [-1.04, 2.11, 35.46], [-1.04, 7.25, 33.65], [-15.64, 0.94, 32.15], [-1.06, 2.41, 29.74], [-13.66, 7.48, 28.11], [-1.04, 7.11, 38.81], [-3.12, 0.79, 37.35], [-5.21, 2.11, 35.46], [-5.21, 7.25, 33.65], [-3.14, 0.93, 32.14], [-5.23, 2.3, 29.43], [-1.0, 7.46, 28.22], [-15.64, 3.3, 38.81], [-1.04, 4.6, 37.35], [-3.13, 5.92, 35.46], [-3.13, 3.44, 33.65], [-1.05, 4.76, 32.16], [-3.2, 6.01, 29.63], [-15.68, 3.62, 27.86], [-5.21, 7.11, 38.81], [-7.29, 0.79, 37.35], [-9.38, 2.11, 35.46], [-9.38, 7.25, 33.65], [-7.3, 0.92, 32.13], [-9.38, 2.3, 29.42], [-4.97, 7.46, 27.69], [-3.13, 3.3, 38.81], [-5.21, 4.6, 37.35], [-7.3, 5.92, 35.46], [-7.3, 3.44, 33.65], [-5.23, 4.73, 32.14], [-7.3, 6.12, 29.15], [-3.06, 3.58, 27.78], [-9.38, 7.11, 38.81], [-11.47, 0.79, 37.35], [-13.55, 2.11, 35.46], [-13.56, 7.25, 33.65], [-11.46, 0.93, 32.13], [-13.56, 2.43, 29.65], [-9.52, 7.5, 27.59], [-7.3, 3.3, 38.81], [-9.38, 4.6, 37.35], [-11.47, 5.92, 35.46], [-11.47, 3.44, 33.65], [-9.37, 4.74, 32.13], [-11.38, 6.1, 29.51], [-7.31, 3.47, 27.6], [-11.47, 3.3, 38.81], [-13.55, 4.6, 37.35], [-15.64, 5.92, 35.46], [-15.64, 3.44, 33.65], [-13.53, 4.76, 32.15], [-15.62, 5.99, 29.77], [-11.51, 3.59, 27.76]], "largest_force_eV_per_A": 0.067}, "notes_on_the_results": {"warnings": ["Bi₄Se₃ has few states at its Fermi level, which its faces, strain or doping can therefore move, and it's calculated without spin–orbit coupling. On this k-mesh its slab shows a gap of 0.23 eV, within which that level is unsure, and the standard errors allow half of it."]}, "run_times": ["structure search with the learned potential PET-MAD and D3 (236 atoms): 394 s on 16 vCPUs (Intel Xeon).", "r²SCAN+rVV10 potentials and edges of a bulk crystal in our DFT code (24 atoms): 8 s on 16 vCPUs (AMD EPYC).", "HSE06 band edges of a bulk crystal in our DFT code (24 atoms): 14 s on 60 vCPUs (AMD EPYC).", "r²SCAN+rVV10 relaxation of a slab in our DFT code, 5 runs (56 to 236 atoms): 71 to 3,037 s each on 16 vCPUs (AMD EPYC, Intel Xeon).", "r²SCAN+rVV10 single point of a slab in our DFT code, 2 runs (236 atoms): 395 to 575 s each on 60 vCPUs (AMD EPYC).", "r²SCAN+rVV10 single point of a slab in our DFT code, 3 runs (56 to 180 atoms): 137 to 504 s each on 16 vCPUs (Intel Xeon)."]}